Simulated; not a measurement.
{"material": "I-42d CuAlSe₂(101) on P-43m Cu₃TaTe₄(110)", "family": "junctions of semiconductors and insulators", "design": {"substrate": "Cu3TaTe4", "film": "CuAlSe2", "fit": 1}, "method": "One abrupt interface between two stoichiometric slabs in vacuum, at 0 K, with the film strained to the substrate. Indices are on the axes of each space group's standard setting. Each crystal was relaxed beforehand in r²SCAN+rVV10 in VASP. The learned potential PET-MAD ranked its faces and endings, and with D3 chose the arrangement, and but for magnetic metals and some other magnets set the film's thinning and inner displacements and each slab's far face, which DFT holds as they are. r²SCAN+rVV10 in our DFT code (PAW, 480 eV, dipole correction) relaxed up to 6 Å on each side of the interface, and the same atoms of each slab alone, for up to three pairs of endings. The values are those of the pair with the highest work of separation less the cost of its two cuts, which is the potential's less what the bare slabs gain in DFT. Band edges are those of the unstrained bulk crystals in HSE06, plus any spin–orbit shift from r²SCAN in VASP, lined up by the atoms' potentials in each slab's middle, and followed to the interface along any field there.", "check_against_measurements": {"summary": "The valence offsets were compared with published measurements on 103 pairs, whatever face was measured, and the conduction offsets on 40, many of them derived from measured gaps. They were 0.91 and 0.93 eV off (root mean square). Half of the valence offsets were within 0.38 eV, but 19 missed by over 1 eV, and the worst by 3.9 eV. Sorted afterwards, those with a face that is said to be made neutral by a partly filled plane, or with a warning of a field, did no better than predicting no change, and those with a gap of over 6 eV were about 1.2 eV off. The work and the dipole are unchecked. About a fifth of the library was added after this comparison: most of its magnets, ordered alloys and semimetals, every crystal of over 24 atoms, and those with Pr, Nd or a noble gas.", "properties": {"valence offset": {"bar": "missed, with a mean error in a change of 0.92 eV, against a bar of 0.35 and 1.76 for predicting no change", "least_change_taken_as_resolved": "0.95 eV"}, "conduction offset": {"bar": "missed, with a mean error in a change of 0.70 eV, against a bar of 0.35 and 1.42 for predicting no change", "least_change_taken_as_resolved": "0.95 eV"}}}, "known_limit": "Our DFT code often warns that a k-mesh, which is shifted off Γ, lacks the crystal's symmetry. For 107 bulk crystals with that warning, the HSE06 gaps were within 0.1 eV of VASP's. Its effect on the slabs is untested.", "warnings": ["Nothing tests how far the two crystals would react in time, or whether this interface could be grown. Other faces, endings or oxygen contents can give very different values."], "caution": "Some of these results are doubtful; see the notes after them.", "substrate": {"formula": "Cu3TaTe4", "space_group": "P-43m", "lattice_lengths_A": [5.907, 5.907, 5.907], "face": "(110)", "cells_in_the_ending": 1, "outer_planes_before_relaxing": "CuTe, CuTaTe₂ at 2.2 Å (the cut goes through a plane of Cu₂Te₂, and leaves it partly filled, with CuTe)", "on_the_relaxed_bare_face": "each element's outermost atom lies at a depth of 0.0 Å for Te, 0.5 Å for Cu and 2.2 Å for Ta", "hse06_gap_eV": 1.63, "r2scan_rvv10_gap_without_spin_orbit_coupling_eV": 1.26, "spin_orbit_coupling_included": true, "bare_ionisation_energy_eV": 4.85, "bare_electron_affinity_eV": 3.21}, "film": {"formula": "CuAlSe2", "space_group": "I-42d", "lattice_lengths_A": [5.575, 5.575, 11.013], "face": "(101)", "cells_in_the_ending": 1, "outer_planes_before_relaxing": "Se, Al at 0.6 Å, Se at 1.2 Å, Al at 1.9 Å", "on_the_relaxed_bare_face": "each element's outermost atom lies at a depth of 0.0 Å for Se, 1.3 Å for Al and 3.0 Å for Cu", "note": "The lattice lengths are the unstrained crystal's, and the bare levels the strained film's.", "hse06_gap_eV": 2.31, "r2scan_rvv10_gap_without_spin_orbit_coupling_eV": 1.52, "spin_orbit_coupling_included": true, "bare_ionisation_energy_eV": 5.96, "bare_electron_affinity_eV": 3.65}, "fit": "3 cells of CuAlSe₂(101) on 2 of Cu₃TaTe₄(110), with [13-1] along [1-11], in 98.7 Å² and 216 atoms; the film is strained by −0.1% and −4.3% in the plane and +1.9% along its normal", "values": {"valence_offset_eV": -0.24, "conduction_offset_eV": 0.43, "work_of_separation_J_per_m2": 0.6, "shortest_distance_across_A": 2.28, "interface_dipole_eV": 0.88, "alignment": "straddling (type I), with the lower conduction edge in Cu₃TaTe₄ and the higher valence edge in Cu₃TaTe₄"}, "standard_errors": {}, "definitions": {"valence_offset_eV": "The film's valence edge less the substrate's.", "conduction_offset_eV": "The film's conduction edge less the substrate's.", "work_of_separation_J_per_m2": "The energy to part the interface into two relaxed slabs, with the film still strained.", "shortest_distance_across_A": "The shortest distance between an atom of the substrate and one of the film.", "interface_dipole_eV": "How far joining raises the film's levels against the substrate's, from where a common vacuum level puts them."}, "search": ["the learned potential PET-MAD, with D3's dispersion, relaxed 64 placings of 2 pairs of endings, and has a work of separation of 0.63 J/m² for this one", "Cu₃TaTe₄ ends, before relaxing and in one cell of its face, in CuTe, CuTaTe₂ at 2.2 Å (the cut goes through a plane of Cu₂Te₂, and leaves it partly filled, with CuTe)", "CuAlSe₂ ends, before relaxing and in one cell of its face, in Se, Al at 0.6 Å, Se at 1.2 Å, Al at 1.9 Å"], "other_endings": ["in the same DFT with CuAlSe₂ ending in Cu, Se at 0.6 Å, Cu at 1.2 Å, Se at 1.9 Å, which ranks 0.09 J/m² behind: valence offset −0.45 eV, conduction offset +0.23 eV, dipole +0.50 eV and work of separation 0.50 J/m², with a bare ionisation energy of 5.80 eV for CuAlSe₂ and Se–Cu nearest across (its joined cell's furthest atom, of Te, moved 1.33 Å; less sure, for a rearranged joined cell)"], "bonding": "shortest distance across 2.28 Å (Se–Cu, the film's atom first); contacts within 1.17 times their covalent radii and 0.7 Å of both atoms' shortest: Se–Cu 2.0 per nm² at 2.28–2.39 Å, Al–Te 2.0 per nm² at 2.70–2.80 Å", "structure": {"cell_A": [[5.907, 8.354, 0.0], [-5.907, 8.354, 0.0], [0.0, 0.0, 64.8]], "symbols": "Te Cu Cu Ta Te Te Te Cu Cu Te Cu Ta Te Te Te Cu Cu Te Cu Ta Te Te Te Cu Cu Te Cu Ta Te Te Te Cu Cu Te Cu Ta Te Te Te Cu Cu Te Cu Ta Te Te Cu Te Te Cu Cu Ta Te Te Te Cu Cu Te Cu Ta Te Te Te Cu Cu Te Cu Ta Te Te Te Cu Cu Te Cu Ta Te Te Te Cu Cu Te Cu Ta Te Te Te Cu Cu Te Cu Ta Te Te Cu Te Cu Se Cu Se Al Se Al Se Cu Se Cu Se Al Se Al Se Cu Se Cu Se Al Se Al Se Cu Se Cu Se Al Se Al Se Cu Se Cu Se Al Se Al Se Cu Se Cu Se Al Se Al Se Cu Se Cu Se Al Se Al Se Cu Se Cu Se Al Se Al Se Cu Se Cu Se Al Se Al Se Cu Se Cu Se Al Se Al Se Cu Se Cu Se Al Se Al Se Cu Se Cu Se Al Se Al Se Cu Se Cu Se Al Se Al Se Cu Se Cu Se Al Se Al Se Cu Se Cu Se Al Se Al Se", "substrate_atoms": 96, "positions_from_the_learned_potential_A": [[-1.4, 8.41, 6.87], [-2.77, 10.39, 7.4], [-5.9, 8.35, 9.06], [-2.95, 8.34, 9.06], [1.38, 2.21, 9.15], [1.46, 6.2, 9.0], [-1.43, 12.53, 11.09], [2.92, 6.25, 11.14], [-2.93, 10.43, 11.18], [-1.42, 8.33, 11.23], [-0.0, 4.18, 13.25], [2.95, 4.18, 13.25], [1.42, 6.34, 13.25], [1.42, 2.01, 13.25], [-1.42, 8.35, 15.26], [-2.95, 10.44, 15.34], [2.95, 6.27, 15.34], [-1.42, 12.53, 15.41], [0.0, 0.0, 17.43], [-2.95, 8.35, 17.43], [1.42, 2.16, 17.43], [1.42, 6.19, 17.43], [-1.42, 12.53, 19.44], [2.95, 6.27, 19.51], [-2.95, 10.44, 19.51], [-1.42, 8.35, 19.59], [-0.0, 4.18, 21.6], [2.95, 4.18, 21.6], [1.42, 6.34, 21.6], [1.42, 2.01, 21.6], [-1.42, 8.35, 23.62], [-2.95, 10.44, 23.69], [2.95, 6.27, 23.69], [-1.42, 12.53, 23.77], [0.0, 0.0, 25.78], [-2.95, 8.35, 25.78], [1.42, 2.16, 25.78], [1.42, 6.19, 25.78], [-1.34, 12.36, 27.73], [3.1, 6.17, 27.8], [-3.03, 10.37, 27.87], [-1.44, 8.34, 27.96], [0.1, 4.36, 29.9], [-2.9, 12.29, 29.87], [1.81, 6.32, 30.03], [1.24, 2.04, 29.89], [2.87, 5.29, 32.12], [-1.39, 11.75, 32.04], [4.51, 8.41, 6.87], [3.14, 10.39, 7.4], [0.01, 8.35, 9.06], [2.96, 8.34, 9.06], [1.38, 10.57, 9.15], [1.46, 14.55, 9.0], [-1.43, 4.18, 11.09], [-2.99, 6.25, 11.14], [2.98, 10.43, 11.18], [4.49, 8.33, 11.23], [-0.0, 12.53, 13.25], [2.95, 12.53, 13.25], [-4.48, 6.34, 13.25], [1.42, 10.37, 13.25], [4.48, 8.35, 15.26], [2.95, 10.44, 15.34], [-2.95, 6.27, 15.34], [-1.42, 4.18, 15.41], [-0.0, 8.35, 17.43], [2.95, 8.35, 17.43], [1.42, 10.52, 17.43], [1.42, 14.54, 17.43], [-1.42, 4.18, 19.44], [-2.95, 6.27, 19.51], [2.95, 10.44, 19.51], [4.48, 8.35, 19.59], [-0.0, 12.53, 21.6], [-2.95, 4.18, 21.6], [-4.48, 6.34, 21.6], [1.42, 10.37, 21.6], [4.48, 8.35, 23.62], [2.95, 10.44, 23.69], [-2.95, 6.27, 23.69], [-1.42, 4.18, 23.77], [-0.0, 8.35, 25.78], [2.95, 8.35, 25.78], [1.42, 10.52, 25.78], [1.42, 14.54, 25.78], [-1.45, 4.34, 27.83], [-3.09, 6.33, 27.93], [3.01, 10.53, 27.86], [4.49, 8.37, 27.93], [0.12, 12.23, 29.88], [-2.91, 4.42, 30.03], [1.1, 14.65, 29.9], [1.89, 10.41, 30.16], [-3.27, 6.81, 31.85], [-1.24, 5.34, 31.99], [0.27, 1.5, 57.14], [-1.01, 10.98, 57.93], [-2.21, 12.46, 56.58], [1.49, 3.15, 56.21], [-0.43, 10.13, 55.8], [-2.17, 8.65, 55.02], [-4.03, 10.01, 54.39], [0.09, 11.38, 53.79], [-1.69, 12.84, 53.13], [-3.48, 11.38, 52.5], [0.65, 4.5, 51.87], [-1.12, 8.6, 51.22], [-2.89, 10.04, 50.62], [1.23, 5.83, 49.97], [-0.56, 12.82, 49.32], [-2.34, 11.38, 48.72], [1.79, 4.5, 48.07], [0.02, 8.59, 47.43], [-1.76, 10.07, 46.8], [2.38, 5.81, 46.15], [0.6, 1.68, 45.55], [-1.18, 11.4, 44.9], [2.94, 4.46, 44.25], [1.15, 3.03, 43.65], [-0.62, 10.07, 43.0], [-2.4, 8.59, 42.37], [-4.17, 10.07, 41.74], [-0.03, 11.38, 41.08], [-1.81, 12.82, 40.48], [-3.59, 11.4, 39.83], [0.53, 4.46, 39.19], [-1.28, 8.62, 38.59], [-3.06, 10.07, 37.9], [0.97, 5.83, 37.33], [-0.87, 13.04, 36.51], [-2.57, 11.4, 35.96], [1.43, 4.37, 35.46], [-0.26, 8.63, 34.63], [-2.08, 10.0, 34.04], [1.89, 6.18, 33.99], [0.27, 7.07, 57.14], [4.9, 8.2, 57.93], [3.7, 9.67, 56.58], [1.49, 8.72, 56.21], [-0.43, 15.7, 55.8], [3.73, 5.86, 55.02], [1.88, 7.23, 54.39], [0.09, 0.24, 53.79], [4.22, 10.06, 53.13], [2.43, 8.59, 52.5], [0.65, 10.07, 51.87], [-1.12, 14.17, 51.22], [3.01, 7.25, 50.62], [1.23, 11.4, 49.97], [-0.56, 1.68, 49.32], [3.56, 8.6, 48.72], [1.79, 10.07, 48.07], [0.02, 14.16, 47.43], [4.15, 7.28, 46.8], [2.38, 11.38, 46.15], [0.6, 7.25, 45.55], [4.72, 8.62, 44.9], [2.94, 10.03, 44.25], [1.15, 8.6, 43.65], [-0.62, 15.63, 43.0], [3.51, 5.81, 42.37], [1.74, 7.28, 41.74], [-0.03, 0.24, 41.08], [4.1, 10.04, 40.48], [2.31, 8.62, 39.83], [0.53, 10.03, 39.19], [-1.28, 14.19, 38.6], [2.85, 7.25, 37.81], [0.92, 11.45, 37.32], [-0.57, 1.86, 36.74], [3.39, 8.88, 36.19], [1.43, 10.08, 35.41], [-0.15, 14.22, 34.56], [3.75, 6.8, 35.25], [1.94, 11.42, 33.61], [0.27, 12.64, 57.14], [-1.01, 5.41, 57.93], [-2.21, 6.89, 56.58], [1.49, 14.29, 56.21], [-0.43, 4.56, 55.8], [-2.17, 3.08, 55.02], [1.88, 12.8, 54.39], [0.09, 5.81, 53.79], [-1.69, 7.27, 53.13], [-3.48, 5.81, 52.5], [0.65, 15.64, 51.87], [-1.12, 3.03, 51.22], [-2.89, 4.47, 50.62], [-4.68, 8.62, 49.97], [-0.56, 7.25, 49.32], [-2.34, 5.81, 48.72], [-4.12, 7.28, 48.07], [0.02, 3.02, 47.43], [-1.76, 4.5, 46.8], [-3.53, 8.6, 46.15], [0.6, 12.82, 45.55], [-1.18, 5.83, 44.9], [-2.97, 7.25, 44.25], [1.15, 14.17, 43.65], [-0.62, 4.5, 43.0], [3.51, 11.38, 42.37], [1.74, 12.85, 41.74], [-0.03, 5.81, 41.08], [-1.81, 7.25, 40.48], [-3.59, 5.83, 39.83], [0.53, 15.6, 39.19], [-1.31, 3.09, 38.62], [-3.13, 4.49, 37.88], [-4.83, 8.57, 37.28], [-0.77, 7.38, 36.6], [-2.49, 5.82, 35.99], [-4.28, 7.25, 35.32], [-0.16, 2.87, 34.64], [-2.07, 4.21, 34.26], [-3.87, 8.56, 33.35]], "relaxed_positions_A": [[-1.4, 8.41, 6.87], [-2.77, 10.39, 7.4], [-5.9, 8.35, 9.06], [-2.95, 8.34, 9.06], [1.38, 2.21, 9.15], [1.46, 6.2, 9.0], [-1.43, 12.53, 11.09], [2.92, 6.25, 11.14], [-2.93, 10.43, 11.18], [-1.42, 8.33, 11.23], [0.0, 4.18, 13.25], [2.95, 4.18, 13.25], [1.42, 6.34, 13.25], [1.42, 2.01, 13.25], [-1.42, 8.35, 15.26], [-2.95, 10.44, 15.34], [2.95, 6.27, 15.34], [-1.42, 12.53, 15.41], [0.0, 0.0, 17.43], [-2.95, 8.35, 17.43], [1.42, 2.16, 17.43], [1.42, 6.19, 17.43], [-1.42, 12.53, 19.44], [2.95, 6.27, 19.51], [-2.95, 10.44, 19.51], [-1.42, 8.35, 19.59], [0.0, 4.18, 21.6], [2.95, 4.18, 21.6], [1.42, 6.34, 21.6], [1.42, 2.01, 21.6], [-1.42, 8.35, 23.62], [-2.95, 10.44, 23.69], [2.95, 6.27, 23.69], [-1.42, 12.53, 23.77], [0.0, 0.0, 25.78], [-2.95, 8.35, 25.78], [1.42, 2.16, 25.78], [1.42, 6.19, 25.78], [-1.35, 12.38, 27.72], [3.1, 6.18, 27.8], [-3.02, 10.37, 27.85], [-1.45, 8.34, 27.97], [0.1, 4.35, 29.9], [-2.9, 12.31, 29.87], [1.77, 6.32, 30.01], [1.26, 2.03, 29.9], [2.86, 5.34, 32.1], [-1.42, 11.79, 32.05], [4.51, 8.41, 6.87], [3.14, 10.39, 7.4], [0.01, 8.35, 9.06], [2.96, 8.34, 9.06], [1.38, 10.57, 9.15], [1.46, 14.55, 9.0], [-1.43, 4.18, 11.09], [-2.99, 6.25, 11.14], [2.98, 10.43, 11.18], [4.49, 8.33, 11.23], [0.0, 12.53, 13.25], [2.95, 12.53, 13.25], [-4.48, 6.34, 13.25], [1.42, 10.37, 13.25], [4.48, 8.35, 15.26], [2.95, 10.44, 15.34], [-2.95, 6.27, 15.34], [-1.42, 4.18, 15.41], [0.0, 8.35, 17.43], [2.95, 8.35, 17.43], [1.42, 10.52, 17.43], [1.42, 14.54, 17.43], [-1.42, 4.18, 19.44], [-2.95, 6.27, 19.51], [2.95, 10.44, 19.51], [4.48, 8.35, 19.59], [0.0, 12.53, 21.6], [-2.95, 4.18, 21.6], [-4.48, 6.34, 21.6], [1.42, 10.37, 21.6], [4.48, 8.35, 23.62], [2.95, 10.44, 23.69], [-2.95, 6.27, 23.69], [-1.42, 4.18, 23.77], [0.0, 8.35, 25.78], [2.95, 8.35, 25.78], [1.42, 10.52, 25.78], [1.42, 14.54, 25.78], [-1.45, 4.31, 27.82], [-3.07, 6.32, 27.91], [3.0, 10.52, 27.87], [4.5, 8.38, 27.92], [0.07, 12.27, 29.9], [-2.91, 4.42, 30.03], [1.12, 14.66, 29.89], [1.83, 10.43, 30.13], [-3.27, 6.81, 31.83], [-1.25, 5.34, 31.98], [0.27, 1.5, 57.15], [-1.01, 10.99, 57.94], [-2.22, 12.46, 56.59], [1.48, 3.16, 56.22], [-0.44, 10.13, 55.82], [-2.18, 8.65, 55.04], [-4.03, 10.02, 54.4], [0.08, 11.38, 53.8], [-1.7, 12.85, 53.14], [-3.49, 11.38, 52.51], [0.64, 4.5, 51.88], [-1.12, 8.6, 51.23], [-2.9, 10.04, 50.63], [1.22, 5.84, 49.98], [-0.57, 12.82, 49.33], [-2.35, 11.39, 48.73], [1.79, 4.5, 48.08], [0.01, 8.6, 47.45], [-1.77, 10.07, 46.82], [2.37, 5.82, 46.16], [0.6, 1.69, 45.56], [-1.19, 11.41, 44.91], [2.93, 4.47, 44.27], [1.15, 3.04, 43.66], [-0.62, 10.07, 43.01], [-2.4, 8.6, 42.38], [-4.18, 10.07, 41.75], [-0.04, 11.39, 41.09], [-1.81, 12.83, 40.49], [-3.6, 11.41, 39.84], [0.52, 4.47, 39.2], [-1.28, 8.61, 38.59], [-3.06, 10.08, 37.92], [0.99, 5.84, 37.33], [-0.85, 13.01, 36.52], [-2.57, 11.4, 35.97], [1.43, 4.39, 35.46], [-0.26, 8.62, 34.61], [-2.1, 9.98, 34.07], [1.89, 6.2, 33.98], [0.27, 7.07, 57.15], [4.89, 8.2, 57.94], [3.69, 9.68, 56.59], [1.48, 8.73, 56.22], [-0.44, 15.7, 55.82], [3.73, 5.87, 55.04], [1.87, 7.23, 54.4], [0.08, 0.24, 53.8], [4.21, 10.06, 53.14], [2.42, 8.6, 52.51], [0.64, 10.07, 51.88], [-1.12, 14.17, 51.23], [3.01, 7.26, 50.63], [1.22, 11.41, 49.98], [-0.57, 1.69, 49.33], [3.56, 8.61, 48.73], [1.79, 10.07, 48.08], [0.01, 14.17, 47.45], [4.14, 7.29, 46.82], [2.37, 11.39, 46.16], [0.6, 7.26, 45.56], [4.72, 8.62, 44.91], [2.93, 10.04, 44.27], [1.15, 8.61, 43.66], [-0.62, 15.64, 43.01], [3.51, 5.81, 42.38], [1.73, 7.29, 41.75], [-0.04, 0.25, 41.09], [4.09, 10.04, 40.49], [2.31, 8.62, 39.84], [0.52, 10.04, 39.2], [-1.29, 14.19, 38.59], [2.85, 7.28, 37.83], [0.92, 11.46, 37.33], [-0.57, 1.85, 36.74], [3.38, 8.9, 36.2], [1.41, 10.08, 35.42], [-0.16, 14.22, 34.57], [3.74, 6.79, 35.29], [1.95, 11.41, 33.6], [0.27, 12.64, 57.15], [-1.01, 5.42, 57.94], [-2.22, 6.89, 56.59], [1.48, 14.3, 56.22], [-0.44, 4.57, 55.82], [-2.18, 3.09, 55.04], [1.87, 12.8, 54.4], [0.08, 5.81, 53.8], [-1.7, 7.28, 53.14], [-3.49, 5.81, 52.51], [0.64, 15.64, 51.88], [-1.12, 3.03, 51.23], [-2.9, 4.47, 50.63], [-4.69, 8.62, 49.98], [-0.57, 7.25, 49.33], [-2.35, 5.82, 48.73], [-4.12, 7.29, 48.08], [0.01, 3.03, 47.45], [-1.77, 4.5, 46.82], [-3.53, 8.6, 46.16], [0.6, 12.83, 45.56], [-1.19, 5.84, 44.91], [-2.98, 7.25, 44.27], [1.15, 14.17, 43.66], [-0.62, 4.5, 43.01], [3.51, 11.38, 42.38], [1.73, 12.86, 41.75], [-0.04, 5.82, 41.09], [-1.81, 7.26, 40.49], [-3.6, 5.84, 39.84], [0.52, 15.61, 39.2], [-1.31, 3.09, 38.62], [-3.13, 4.5, 37.89], [-4.82, 8.57, 37.28], [-0.76, 7.38, 36.59], [-2.49, 5.82, 36.0], [-4.29, 7.24, 35.34], [-0.15, 2.88, 34.64], [-2.08, 4.19, 34.28], [-3.89, 8.56, 33.34]], "largest_force_eV_per_A": 0.035}, "notes_on_the_results": {"warnings": ["Cu₃TaTe₄'s bare levels, and so the dipole, are those of its partly filled plane, and may be far from a real surface's. So may the line-up, where the crystals hardly bond.", "The joined cell has rearranged, moving an atom of Al in CuAlSe₂ by 1.3 Å, and another search could end elsewhere."]}, "run_times": ["structure search with the learned potential PET-MAD and D3 (216 atoms): 570 s on 16 vCPUs (AMD EPYC).", "r²SCAN+rVV10 potentials and edges of a bulk crystal in our DFT code, 2 runs (8 atoms): 7 to 8 s each on 16 vCPUs (AMD EPYC).", "HSE06 band edges of a bulk crystal in our DFT code, 2 runs (8 atoms): 10 to 18 s each on 16 vCPUs (AMD EPYC).", "r²SCAN+rVV10 relaxation of a slab in our DFT code, 5 runs (96 to 216 atoms): 148 to 1,553 s each on 16 vCPUs (AMD EPYC, Intel Xeon).", "r²SCAN+rVV10 single point of a slab in our DFT code, 5 runs (96 to 216 atoms): 98 to 715 s each on 16 vCPUs (Intel Xeon)."]}